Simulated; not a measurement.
{"series": "Adsorption of the dimethylaminosilanes on fluorinated α-Al₂O₃(0001), with 15.3 bridging F per nm²", "what_changes": "the number of amino groups", "about": "These values are gathered from the members' own records, and the series may have further members that aren't given here. A pair of members is compared in the methods that have both. The methods disagree on it if two put it in opposite orders, each by more than any stated margin, and it's otherwise too close to tell if one is within that margin. Signs are counted likewise. A percentage is null where the mean size is within the margin. Agreement between methods doesn't show that they're right.", "quantities": [{"quantity": "adsorption energy, in eV", "methods_and_checks": ["Plane-wave PAW DFT, with one adsorbate in a periodic slab's cell. A learned potential proposed the poses, r²SCAN+rVV10 relaxed the best, and the other functionals took its lowest structure, which they relaxed again on metals and left as it was elsewhere, so another form may be lower in them. Each value is for the lowest structure found in which the adsorbate stays whole, counted from the clean slab and the free adsorbate, and is negative for binding. A member that reacted in every start, or in effect in its lowest structure, is missing. Reactions weren't searched for and no barrier was calculated, so a member with no remark on a lower product may be only metastable too. Members can also differ in their cell, as each one's coverage shows, and unlike surfaces in their slab's thickness and in how fully they're ended."], "members": [{"member": "SiH4", "note": "0.7 per nm²; no bond to the surface; its class is unchecked against measurements", "r²SCAN+rVV10": -0.16, "rev-vdW-DF2": -0.16, "RPBE-D3": -0.19, "HSE06-D3": -0.23, "ωB97M-V": -0.18}, {"member": "SiH2(NMe2)2", "note": "0.7 per nm²; no bond to the surface; its class is unchecked against measurements", "r²SCAN+rVV10": -0.4, "rev-vdW-DF2": -0.35, "RPBE-D3": -0.41, "HSE06-D3": -0.49, "ωB97M-V": -0.46}, {"member": "SiH(NMe2)3", "note": "0.7 per nm²; no bond to the surface; its class is unchecked against measurements", "r²SCAN+rVV10": -0.49, "rev-vdW-DF2": -0.42, "RPBE-D3": -0.5, "HSE06-D3": -0.6, "ωB97M-V": -0.54}], "agreement": {"margin": 0.05, "all methods": {"on_each_member's_sign": {"agree": 3, "disagree": 0}, "on_each_pair's_order": {"agree": 3, "disagree": 0}}, "rev-vdW-DF2 against r²SCAN+rVV10": {"on_each_member's_sign": {"agree": 3, "disagree": 0}, "on_each_pair's_order": {"agree": 3, "disagree": 0}, "mean_difference": 0.04, "mean_absolute_difference_as_percent_of_the_mean_size": 11.4, "mean_absolute_difference_in_changes_between_members_as_percent_of_their_mean_size": 21.2}, "RPBE-D3 against r²SCAN+rVV10": {"on_each_member's_sign": {"agree": 3, "disagree": 0}, "on_each_pair's_order": {"agree": 3, "disagree": 0}, "mean_difference": -0.0167, "mean_absolute_difference_as_percent_of_the_mean_size": 4.8, "mean_absolute_difference_in_changes_between_members_as_percent_of_their_mean_size": 6.1}, "HSE06-D3 against r²SCAN+rVV10": {"on_each_member's_sign": {"agree": 3, "disagree": 0}, "on_each_pair's_order": {"agree": 3, "disagree": 0}, "mean_difference": -0.09, "mean_absolute_difference_as_percent_of_the_mean_size": 25.7, "mean_absolute_difference_in_changes_between_members_as_percent_of_their_mean_size": 12.1}, "ωB97M-V against r²SCAN+rVV10": {"on_each_member's_sign": {"agree": 3, "disagree": 0}, "on_each_pair's_order": {"agree": 3, "disagree": 0}, "mean_difference": -0.0433, "mean_absolute_difference_as_percent_of_the_mean_size": 12.4, "mean_absolute_difference_in_changes_between_members_as_percent_of_their_mean_size": 12.1}}}]}